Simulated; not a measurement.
{"formula": "MnZr4Se8", "space_group": "C2/m", "property": "Bader charges", "method": {"name": "r²SCAN, with Bader's analysis of the density", "program": "our DFT code", "known_error": "In our tests on over 100 crystals, our DFT code's and VASP's mean charges of an element differed by 0.01 e in the median, and by about 0.3 e at most, in perchlorates, where our DFT code's match a calculation with all the electrons."}, "notes": ["Sites are numbered by element in the order of the structure's list, and are given only where an element's atoms differ by 0.05 e or more.", "A Bader charge is not an oxidation state: in a salt it's usually smaller, and in an alloy it also counts how the atoms share the space.", "Our own script averages the atoms' charges, and gives any maximum of the density on a bond between two like atoms of a non-metal or metalloid to those atoms.", "Electrons between the atoms, as in an electride, count as an atom's unless the density has a maximum there.", "The remaining notes are on the crystal's structure and ground state.", "Without a U, r²SCAN can turn an insulating sulfide or selenide with moments into a metal, as r²SCAN did GaV₄S₈ in our tests, though most such metals had no gap in HSE06 either.", "r²SCAN can give a metal moments that are too large, or that the real one lacks, and can choose the wrong order."], "caution": "The crystal's structure or ground state is in some doubt; see the notes after the results.", "values": {"mean_charges_e": {"Mn": 1.1, "Zr": 1.92, "Se": -1.1}, "charges_of_unlike_sites_e": {"Se1": -1.12, "Se2": -1.04, "Se3": -1.11}, "mean_basin_volumes_Å3": {"Mn": 12.3, "Zr": 13.7, "Se": 30.7}}, "structure": {"cell": {"a": 12.674, "b": 7.558, "c": 9.076, "beta": 133.99}, "sites": [["Mn", "2a", 0, 0, 0], ["Zr", "4h", 0, 0.2581, 0.5], ["Zr", "4i", 0.255, 0, 0.005], ["Se", "4i", 0.0402, 0, 0.3323], ["Se", "4i", 0.4549, 0, 0.6661], ["Se", "8j", 0.2057, 0.2494, 0.1685]], "relaxed_in": "r²SCAN", "starting_structure": "a guess, made by putting other elements into another crystal's structure, and relaxing or resizing it with learned potentials"}, "ground_state": {"method": "r²SCAN", "program": "our DFT code", "energy_above_hull_meV_per_atom": 0, "magnetic_order": "antiferromagnetic", "kind_of_order_is_decided_in_this_method": false}, "notes_on_the_results": {"notes": ["The remaining notes are on the crystal's structure and ground state.", "The magnetic order is undecided, since the orders that were compared may have ended in different structures or states."]}, "run_times": {"this_property": ["Our DFT code, r²SCAN single point with Bader charges (26 atoms, 180 k-points, spin-polarised): 89 s on 16 vCPUs (AMD EPYC)."]}}